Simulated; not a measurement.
{"property": "cleavage with guests", "host": "Co", "host_structure": "hcp", "plane": "(0 0 0 1)", "guest": "As on Co sites", "coverage": "4.78 per nm², which is 1 in 4 of the plane's own cells", "series": ["The cleavage of hcp Co on (0 0 0 1), with guests on Co sites, 1 in 4 cells", "The cleavage of hcp Co on (0 0 0 1), with As on Co sites"], "definition": "The guests lie in an ordered sheet at the cut. The work of separation is the energy to part the crystal at a cut, per unit area, and so is the sum of the two new faces' energies. The rigid one moves the two sides apart with no atom relaxed, and the traction is its slope with the opening. The relaxed work's change for each guest is the guest's energy on the new face less that in the crystal, which is the segregation energy in Rice and Wang's theory of embrittlement. A negative one weakens the crystal. The number of guests is fixed, as in a fast fracture, and every cell is neutral. The relaxed work takes them from their lowest form in the crystal to their lowest on a face, and the rigid one parts the crystal as it has relaxed around them. The rigid values are those of one cut. The cut one layer further along, or one that leaves the guests on the other half, can be weaker. Other defects of the same atoms in the crystal, such as an interstitial guest beside a vacancy, weren't searched, and may be lower. The z axis is the plane's normal, so a slab's upper face is (0 0 0 1).", "method": "PBEsol in VASP 6.6.1 (a patched build), on 32 sites that are 15.9 Å thick, in a cell of 4.91 × 4.91 Å at 60°, with about 12.5 Å of vacuum once they're apart. The learned potential PET-OMat ranked the plane's cuts, of which PBEsol's lowest was taken, and searched the clean faces for a reconstruction in this cell. It then relaxed the guest from the faces' outermost Co sites, and from each sort of Co site in the crystal, in 22 relaxations. PBEsol relaxed the lowest forms, and every value and structure here is DFT's. In the crystal the plane's lattice and the cell's lean were held, and its height relaxed on the coarser mesh, so the traction at no opening isn't quite zero. The guest was given no moment of its own in its relaxations. Proposed forms in which a layer peels off, or a whole dense plane of a clean face slides onto other sites, were left out, since in a metastable crystal they begin another phase. The slab's middle, with 8 of its atoms, was held as in the crystal. The rest was relaxed on 36 k-points, and the energy is on 81 k-points, with Methfessel–Paxton smearing of 0.16 eV and, where its faces differ, a dipole correction. A relaxation had that only if the slab has a gap and its two vacuum levels differ by over 1 eV. The closed cell has the same points in the plane, and its cut was opened by lengthening its third vector, with fewer points along that as it opens, which can move the curve's tail by up to 3% of the work. All values are from plane waves to 600 eV and the PAW datasets Co_sv_GW and As_d. Stresses were corrected for the basis's Pulay stress. The runs had collinear spin, from a ferromagnetic start. r²SCAN, RPBE and r²SCAN+rVV10 repeated the key energies, and the traction at PBEsol's peak, as single points on its structures, strained to their own lattices, but for r²SCAN+rVV10, which is on r²SCAN's. The other functionals had the starting moments of PBEsol's magnetic states, and tried no others. Bader's charges are from critic2. Neighbours are listed out to 2.98 Å, or to 1.22 times the nearest one's distance if that is more, and gaps are those on the k-mesh. There is no spin–orbit coupling, zero-point motion or temperature.", "known_errors": "On the cases calculated so far, the main method missed its check against published measurements, most of them taken from abstracts or at second hand: against solutes' measured enthalpies of segregation to elements' surfaces, the sign was right in 63 of 69. The size was off by 85% (0.33 eV) at the median of 30, and typically 1.7 times the measured one, and the order was right in 87% of the pairs whose measurements differ by over 30%. In a few tests, a finer k-mesh, a thicker slab or single points in a second code, our DFT code, moved a guest's change in the relaxed work by about 0.01 eV, or under 1% of its cell's work. A harder search of 9 random cases moved none by over 0.01 eV. Those forms are included, but a face, or a guest on a site, may have a lower one too. The changes in the rigid work and the traction depend far more on the guest's form, and on how it lies to the cut: with N in AlN, two equally low forms give the first as 0.0 and −1.0 eV. r²SCAN overstates ferromagnetic metals' moments, so PBEsol is the main method here.", "change_in_the_relaxed_work_eV_per_guest": {"PBEsol": -1.38, "r2SCAN": -1.57, "RPBE": -1.37, "r2SCAN+rVV10": -1.56}, "agreement_on_that_change": "The methods agree on the sign. They span 0.2 eV, or 14% of their mean size.", "change_in_the_relaxed_work_percent": {"PBEsol": -20.8, "r2SCAN": -27.1, "RPBE": -26.4, "r2SCAN+rVV10": -23.3}, "change_in_the_rigid_work_eV_per_guest": {"PBEsol": -1.36, "r2SCAN": -1.62, "RPBE": -1.36, "r2SCAN+rVV10": -1.62}, "change_in_the_peak_traction_percent": {"PBEsol": -16.8, "r2SCAN": -27.3, "RPBE": -21.0, "r2SCAN+rVV10": -25.7}, "agreement_on_the_traction's_change": "The methods agree on the sign. They span 10.5 percentage points, or 46% of their mean size.", "relaxed_work_of_separation_J_per_m2": {"with_guests": {"PBEsol": 4.01, "r2SCAN": 3.19, "RPBE": 2.8, "r2SCAN+rVV10": 3.89}, "clean": {"PBEsol": 5.07, "r2SCAN": 4.38, "RPBE": 3.8, "r2SCAN+rVV10": 5.07}}, "peak_traction_GPa": {"with_guests": {"PBEsol": 30.2, "r2SCAN": 25.3, "RPBE": 22.8, "r2SCAN+rVV10": 27.4}, "clean": {"PBEsol": 36.3, "r2SCAN": 34.7, "RPBE": 28.9, "r2SCAN+rVV10": 36.9}}, "cut": {"bonds_broken_in_the_cell": "12 Co–Co of 2.44 Å", "outermost_atoms": "4 Co on both faces", "gap_between_its_atomic_planes_ang": 1.98}, "perfect_crystal_PBEsol": {"space_group": "P6_3/mmc (194)", "conventional_cell_to_which_the_indices_refer": {"a_ang": 2.457, "c_ang": 3.969, "gamma": 120.0}, "atoms": [{"element": "Co", "neighbours_ang": "6 Co at 2.439, 6 Co at 2.457", "bader_charge_e": 0.0, "moment_muB": 1.64}]}, "guest_in_the_crystal_PBEsol": {"distance_from_the_cut's_middle_ang": 1.02, "neighbours_ang": "6 Co at 2.457, 6 Co at 2.488", "bader_charge_e": -0.16, "moment_muB": -0.07, "expansion_along_the_normal_ang": 0.06, "starts_on_the_coarser_mesh": [{"start": "one of the search's", "ended": "as the one given"}], "structure": {"cell_ang": [[4.915, 0.0, 0.0], [2.457, 4.256, 0.0], [0.0, 0.0, 15.939]], "atoms_ang": ["Co -1.229 -0.719 1.042", "Co -1.229 0.709 3.004", "Co -1.229 -0.711 4.992", "Co -1.229 0.709 6.973", "Co -1.229 -0.711 8.955", "Co -1.229 0.709 10.943", "Co -1.229 -0.719 12.905", "Co 0.008 1.423 1.042", "Co 0.002 2.836 3.002", "Co 0.001 1.419 4.992", "Co 0.000 2.837 6.973", "Co 0.001 1.419 8.955", "Co 0.002 2.836 10.945", "Co 0.008 1.423 12.905", "Co -0.008 2.842 14.943", "Co 1.229 -0.709 1.013", "Co 1.229 0.712 3.002", "Co 1.229 -0.709 4.987", "Co 1.229 0.710 6.973", "Co 1.229 -0.709 8.960", "Co 1.229 0.712 10.945", "Co 1.229 -0.709 12.934", "Co 1.229 0.700 14.943", "Co 2.449 1.423 1.042", "Co 2.455 2.836 3.002", "Co 2.456 1.419 4.992", "Co 2.457 2.837 6.973", "Co 2.456 1.419 8.955", "Co 2.455 2.836 10.945", "Co 2.449 1.423 12.905", "Co 2.465 2.842 14.943", "As -1.229 0.709 14.943"]}}, "guest_on_a_face_PBEsol": {"face": "upper", "height_over_the_host's_outermost_atom_ang": 0.19, "neighbours_ang": "6 Co at 2.465, 3 Co at 2.568", "bader_charge_e": -0.27, "moment_muB": -0.06, "work_function_eV": {"upper_face": 4.67, "lower_face": 5.14}, "moment_muB_per_cell": 48.76, "starts_on_the_coarser_mesh": [{"start": "one of the search's", "ended": "as the one given"}], "structure": {"cell_ang": [[4.915, 0.0, 0.0], [2.457, 4.256, 0.0], [0.0, 0.0, 26.4]], "atoms_ang": ["Co -1.229 -0.710 6.294", "Co -1.229 0.710 8.223", "Co -1.229 -0.708 10.234", "Co -1.229 0.710 12.203", "Co -1.229 -0.709 14.188", "Co -1.229 0.710 16.163", "Co -1.229 -0.707 18.148", "Co 0.000 1.419 6.294", "Co 0.000 2.838 8.223", "Co -0.001 1.419 10.234", "Co 0.000 2.838 12.203", "Co 0.000 1.419 14.188", "Co 0.006 2.834 16.171", "Co -0.002 1.418 18.148", "Co -0.003 2.839 20.099", "Co 1.228 -0.709 6.296", "Co 1.228 0.709 8.223", "Co 1.228 -0.709 10.234", "Co 1.228 0.710 12.203", "Co 1.228 -0.709 14.188", "Co 1.228 0.717 16.171", "Co 1.228 -0.709 18.143", "Co 1.228 0.707 20.099", "Co 2.457 1.419 6.294", "Co 2.457 2.838 8.223", "Co 2.458 1.419 10.234", "Co 2.457 2.838 12.203", "Co 2.457 1.419 14.188", "Co 2.451 2.834 16.171", "Co 2.459 1.418 18.148", "Co 2.460 2.839 20.099", "As -1.229 0.710 20.289"]}}, "clean_slab_PBEsol": {"work_function_eV": 5.13, "moment_muB_per_cell": 51.3, "largest_move_from_the_crystal's_sites_ang": 0.04}, "rigid_opening_with_guests_PBEsol": {"columns": ["opening_ang", "energy_J_per_m2", "traction_GPa", "largest_moment_muB"], "rows": ["0 | 0.0 | -0.14 | 1.64", "0.25 | 0.366 | 24.8 | 1.7", "0.45 | 0.927 | 29.8 | 1.72", "0.51 | 1.107 | 30.2 | 1.73", "0.65 | 1.523 | 29.1 | 1.74", "0.9 | 2.198 | 24.2 | 1.75", "1.4 | 3.15 | 14.1 | 1.76", "2.2 | 3.84 | 4.61 | 1.76", "apart | 4.106 | – | 1.76"]}, "rigid_opening_clean_PBEsol": {"columns": ["opening_ang", "energy_J_per_m2", "traction_GPa", "largest_moment_muB"], "rows": ["0 | 0.0 | -0.28 | 1.64", "0.25 | 0.416 | 28.7 | 1.7", "0.45 | 1.076 | 35.7 | 1.74", "0.54 | 1.403 | 36.3 | 1.75", "0.65 | 1.801 | 35.6 | 1.76", "0.9 | 2.638 | 30.7 | 1.77", "1.4 | 3.866 | 18.5 | 1.77", "2.2 | 4.782 | 6.15 | 1.76", "apart | 5.146 | – | 1.75"]}, "run_times": ["PBEsol relaxation of the crystal, in VASP (2 atoms): 621 s on 16 vCPUs (AMD EPYC).", "a search of cuts and their faces on the learned potential PET-OMat (8 atoms): 59 s on 16 vCPUs (Intel Xeon).", "PBEsol relaxation of a slab, in VASP (8 atoms): 302 s on 16 vCPUs (AMD EPYC).", "PBEsol relaxation of a slab, from a shake, in VASP (8 atoms): 1,439 s on 16 vCPUs (AMD EPYC).", "a search of faces in a wider cell on the learned potential PET-OMat (32 atoms): 174 s on 16 vCPUs (AMD EPYC).", "PBEsol relaxation of a slab, in VASP, 2 runs (32 atoms): 1,550 to 3,178 s each on 32 vCPUs (AMD EPYC).", "PBEsol relaxation of a slab, from a shake, in VASP (32 atoms): 11,668 s on 32 vCPUs (AMD EPYC).", "a search of a guest's sites on the learned potential PET-OMat (32 atoms): 63 s on 16 vCPUs (AMD EPYC).", "PBEsol single point of the closed cell, in VASP, 3 runs (32 atoms): 987 to 1,506 s each on 32 vCPUs (AMD EPYC, Intel Xeon).", "PBEsol single point of a slab, in VASP, 4 runs (32 atoms): 1,635 to 2,896 s each on 32 vCPUs (AMD EPYC).", "PBEsol single point of a partly opened cut, in VASP, 14 runs (32 atoms): 1,065 to 2,170 s each on 32 vCPUs (AMD EPYC, Intel Xeon).", "r²SCAN relaxation of the crystal, in VASP (2 atoms): 538 s on 16 vCPUs (AMD EPYC).", "r²SCAN single point of the closed cell, in VASP, 2 runs (32 atoms): 1,432 to 2,504 s each on 32 vCPUs (AMD EPYC).", "r²SCAN single point of a slab, in VASP, 4 runs (32 atoms): 1,884 to 5,128 s each on 32 vCPUs (AMD EPYC, Intel Xeon).", "r²SCAN single point of a partly opened cut, in VASP, 2 runs (32 atoms): 2,935 to 3,954 s each on 32 vCPUs (AMD EPYC).", "RPBE relaxation of the crystal, in VASP (2 atoms): 219 s on 16 vCPUs (AMD EPYC).", "RPBE single point of the closed cell, in VASP, 2 runs (32 atoms): 1,320 to 1,630 s each on 32 vCPUs (AMD EPYC).", "RPBE single point of a slab, in VASP, 4 runs (32 atoms): 1,266 to 3,300 s each on 32 vCPUs (AMD EPYC, Intel Xeon).", "RPBE single point of a partly opened cut, in VASP, 2 runs (32 atoms): 1,270 to 1,412 s each on 32 vCPUs (AMD EPYC, Intel Xeon).", "r²SCAN+rVV10 single point of the closed cell, in VASP, 2 runs (32 atoms): 2,152 to 3,479 s each on 32 vCPUs (Intel Xeon).", "r²SCAN+rVV10 single point of a slab, in VASP, 4 runs (32 atoms): 2,270 to 5,767 s each on 32 vCPUs (AMD EPYC, Intel Xeon).", "r²SCAN+rVV10 single point of a partly opened cut, in VASP, 2 runs (32 atoms): 3,358 to 3,542 s each on 32 vCPUs (AMD EPYC).", "PBEsol relaxation of the crystal with its guest, in VASP (32 atoms): 1,278 s on 32 vCPUs (Intel Xeon)."]}